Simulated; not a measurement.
{"formula": "Ta9W", "space_group": "P2_1/m", "property": "orbital make-up of the electronic states", "method": {"name": "r²SCAN, with Löwdin's projections of the states", "program": "our DFT code", "known_error": "In our tests on 61 crystals, our DFT code and VASP agreed within 0.05 eV on a centre and 1 point on a share nine times in ten, but another choice of orbitals often changes a share by 10 to 60% of itself, and typically moves a centre by 0.1 eV, or by 0.3 for an early metal's d and 0.7 for a metal's p."}, "notes": ["Our DFT code projects the states on free atoms' orbitals, made orthogonal by Löwdin's method, and our own script averages over energy, so counts and shares are approximate.", "A shell's centre is the mean energy of the middle 80% of its filled states, over all its element's atoms, and its marks are the means around their 10% and 90% points. Its count includes its share of the bonds, so a formally empty shell has one too.", "Energies are from the Fermi level, and states are counted down to −17 eV. A shell may have gaps between its marks, so its centre is a mean and needn't be a level. Weight in a distant band can pull a mark far out, and the centre too.", "Densities of states are of both spins, and are converged to about 5%, except beside narrow peaks and in dips. Those at the Fermi level are averaged over about 0.1 eV, so beside a steep edge they take in its tail.", "The rest of the states lies in shells that aren't named, such as most elements' outer s, or in no orbital, as between the atoms. Most metals' empty p shells aren't projected on, so their neighbours' counts and shares take in part of that weight.", "These states are calculated without spin–orbit coupling, which would split Ta 5d and W 5d."], "structure": {"cell": {"a": 8.068, "b": 4.646, "c": 9.866, "beta": 105.66}, "sites": [["Ta", "2e", 0.0491, 0.25, 0.3931], ["Ta", "2e", 0.1508, 0.25, 0.6967], ["Ta", "2e", 0.2419, 0.25, 0.9996], ["Ta", "2e", 0.3531, 0.25, 0.3001], ["Ta", "2e", 0.4492, 0.25, 0.5994], ["Ta", "2e", 0.5461, 0.25, 0.8991], ["Ta", "2e", 0.6556, 0.25, 0.198], ["Ta", "2e", 0.7518, 0.25, 0.5014], ["Ta", "2e", 0.8555, 0.25, 0.8072], ["W", "2e", 0.9493, 0.25, 0.1008]], "relaxed_in": "r²SCAN", "starting_structure": "a guess, made by putting other elements into another crystal's structure, and relaxing or resizing it with learned potentials"}, "values": {"filled_shells": {"Ta 5d": {"electrons_per_atom": 4.0, "centre_eV": -1.79, "lower_mark_eV": -3.9, "upper_mark_eV": -0.3}, "W 5d": {"electrons_per_atom": 5.0, "centre_eV": -1.99, "lower_mark_eV": -4.0, "upper_mark_eV": -0.5}}, "states_at_the_fermi_level_per_eV_per_atom": 1.1, "mean_states_per_eV_per_atom_in_ranges_from_the_fermi_level": {"−1.5 to 0 eV": 1.41, "−0.3 to 0 eV": 1.26, "0 to 0.3 eV": 0.98, "0 to 1.5 eV": 0.55}, "shares_at_the_fermi_level_percent": {"Ta 5d": 78, "W 5d": 6, "the rest": 16}, "states_at_the_fermi_level_per_eV_per_atom_of_its_element": {"Ta 5d": 0.95, "W 5d": 0.64}}, "ground_state": {"method": "r²SCAN", "program": "our DFT code", "energy_above_hull_meV_per_atom": 10, "magnetic_order": "none"}, "notes_on_the_results": {"notes": ["Within 1.5 eV of the Fermi level the density of states, per eV and atom and averaged over about 0.1 eV, is highest (1.73) at the lower end of that range. Within 1.5 eV of the Fermi level it is lowest (0.27) at +1.40 eV."]}, "run_times": {"this_property": ["Our DFT code, r²SCAN single point with density of states (20 atoms, 160 k-points, 882-point k-mesh for the density of states): 64 s on 16 vCPUs (AMD EPYC)."]}}